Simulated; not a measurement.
{"formula": "BaBi6O4(AsO4)4", "space_group": "P-1", "property": "effective masses", "method": {"name": "r²SCAN without spin–orbit coupling or phonons, as the bare bands' conductivity masses, averaged over each edge's carriers at 300 K", "program": "The DFT code and BoltzTraP2 26.3.1"}, "notes": ["A carrier's mass is the harmonic mean over directions.", "The distance to the next band is the least at one k-point, among the states within 0.1 eV of the edge.", "Spin–orbit coupling on its heavy atoms can change the masses markedly.", "Coordinates of k are in the reciprocal axes of the conventional cell.", "The remaining notes are on the crystal's structure and ground state.", "With spin–orbit coupling a gap in r²SCAN is usually too narrow, so it needn't be nearer the real one than the gap without."], "caution": "Some of these results are doubtful; see the notes after them.", "structure": {"cell": {"a": 7.19, "b": 7.91, "c": 9.37, "alpha": 107.18, "beta": 93.46, "gamma": 111.48}, "sites": [["Ba", "1a", 0, 0, 0], ["Bi", "2i", 0.2032, 0.708, 0.6699], ["Bi", "2i", 0.3324, 0.1178, 0.5131], ["Bi", "2i", 0.4393, 0.7959, 0.0802], ["As", "2i", 0.0453, 0.2752, 0.7547], ["As", "2i", 0.3554, 0.4075, 0.2647], ["O", "2i", 0.0583, 0.7961, 0.4318], ["O", "2i", 0.1273, 0.2669, 0.2885], ["O", "2i", 0.135, 0.8212, 0.1513], ["O", "2i", 0.157, 0.5188, 0.8312], ["O", "2i", 0.2149, 0.1702, 0.7555], ["O", "2i", 0.3348, 0.9061, 0.8969], ["O", "2i", 0.3606, 0.3246, 0.0773], ["O", "2i", 0.3849, 0.6408, 0.3164], ["O", "2i", 0.4455, 0.9693, 0.6326], ["O", "2i", 0.4608, 0.6149, 0.6299]], "relaxed_in": "r²SCAN", "starting_structure": "a guess, made by putting other elements into another crystal's structure, and relaxing or resizing it with learned potentials"}, "values": {"electron_mass_mₑ": 1.2, "electron_masses_by_direction_mₑ": {"at 13° from [10−1]": 0.74, "at 11° from [101]": 1.3, "at 11° from the normal to the ac plane": 3.0}, "electron_density_of_states_mass_mₑ": 2.0, "effective_density_of_conduction_states_at_300_K_per_cm3": 7e+19, "conduction_bottom_at": "near k = (0.42, 0.06, −0.11)", "distance_to_the_next_conduction_band_eV": 0.06, "hole_mass_mₑ": 5.5, "hole_masses_by_direction_mₑ": {"at 13° from a": 3.3, "at 8° from the normal to the ac plane": 7.5, "at 10° from c": 9.3}, "hole_density_of_states_mass_mₑ": 7.9, "effective_density_of_valence_states_at_300_K_per_cm3": 5.6e+20, "valence_top_at": "near k = (0.58, −0.33, 0.36)", "distance_to_the_next_valence_band_eV": 0.02}, "ground_state": {"method": "r²SCAN", "program": "dft", "energy_above_hull_meV_per_atom": 0, "magnetic_order": "none"}, "notes_on_the_results": {"notes": ["The remaining notes are on the crystal's structure and ground state.", "The ground state's band edges weren't searched for again with spin–orbit coupling, so its gap with that may be too wide.", "Without spin–orbit coupling, a wide gap in r²SCAN of an oxide of Bi is typically within about 10% of the measured edge of absorption."], "on_the_method": {"known_error": "We have no test on bands as narrow as its holes', whose masses depend strongly on the functional, and whose real carriers often hop as small polarons."}}, "run_times": {"this_property": ["r²SCAN single point with band energies, 7 runs (31 atoms, 24 k-points): from 10 s (bands at 2 k-points) to 53 s (bands at 320 k-points) on 16 vCPUs (AMD EPYC), summing to 4.0 min.", "BoltzTraP2, band interpolation and Boltzmann transport (31 atoms, 9 bands, 598 irreducible k-points): 26 s on 4 vCPUs (AMD EPYC).", "Together these used 66 vCPU-minutes."]}}